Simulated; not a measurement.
{"material": "F-43m ZnS(110) on Pnma GdScO₃(100)", "family": "junctions of semiconductors and insulators", "design": {"substrate": "GdScO3", "film": "ZnS", "fit": 1}, "method": "One abrupt interface between two stoichiometric slabs in vacuum, at 0 K, with the film strained to the substrate. Indices are on the axes of each space group's standard setting. Each crystal was relaxed beforehand in r²SCAN+rVV10 in VASP. The learned potential PET-MAD ranked its faces and endings, and with D3 chose the arrangement, and but for magnetic metals and some other magnets set the film's thinning and inner displacements and each slab's far face, which DFT holds as they are. r²SCAN+rVV10 in our DFT code (PAW, 480 eV, dipole correction) relaxed up to 6 Å on each side of the interface, and the same atoms of each slab alone, for up to three pairs of endings. The values are those of the pair with the highest work of separation less the cost of its two cuts, which is the potential's less what the bare slabs gain in DFT. Band edges are those of the unstrained bulk crystals in HSE06, plus any spin–orbit shift from r²SCAN in VASP, lined up by the atoms' potentials in each slab's middle, and followed to the interface along any field there.", "check_against_measurements": {"summary": "The valence offsets were compared with published measurements on 103 pairs, whatever face was measured, and the conduction offsets on 40, many of them derived from measured gaps. They were 0.91 and 0.93 eV off (root mean square). Half of the valence offsets were within 0.38 eV, but 19 missed by over 1 eV, and the worst by 3.9 eV. Sorted afterwards, those with a face that is said to be made neutral by a partly filled plane, or with a warning of a field, did no better than predicting no change, and those with a gap of over 6 eV were about 1.2 eV off. The work and the dipole are unchecked. About a fifth of the library was added after this comparison: most of its magnets, ordered alloys and semimetals, every crystal of over 24 atoms, and those with Pr, Nd or a noble gas.", "properties": {"valence offset": {"bar": "missed, with a mean error in a change of 0.92 eV, against a bar of 0.35 and 1.76 for predicting no change", "least_change_taken_as_resolved": "0.95 eV"}, "conduction offset": {"bar": "missed, with a mean error in a change of 0.70 eV, against a bar of 0.35 and 1.42 for predicting no change", "least_change_taken_as_resolved": "0.95 eV"}}}, "known_limit": "Where our DFT code holds a lanthanide's 4f shell in the core, it uses pslibrary's PAW files with an added f projector. That projector was set by agreement with VASP, so a repeat in VASP isn't wholly independent. Our DFT code often warns that a k-mesh, which is shifted off Γ, lacks the crystal's symmetry. For 107 bulk crystals with that warning, the HSE06 gaps were within 0.1 eV of VASP's. Its effect on the slabs is untested.", "warnings": ["The 4f electrons of Gd are held in the core, as for a trivalent atom, by pslibrary's PAW files with an added f projector that was set by agreement with VASP.", "Nothing tests how far the two crystals would react in time, or whether this interface could be grown. Other faces, endings or oxygen contents can give very different values."], "substrate": {"formula": "GdScO3", "space_group": "Pnma", "lattice_lengths_A": [5.74, 7.91, 5.451], "face": "(100)", "cells_in_the_ending": 1, "outer_planes_before_relaxing": "O₂, GdO at 0.8 Å, Sc₂O at 1.2 Å, Gd at 1.5 Å", "on_the_relaxed_bare_face": "each element's outermost atom lies at a depth of 0.0 Å for O, 0.7 Å for Gd and 0.9 Å for Sc", "hse06_gap_eV": 6.28, "r2scan_rvv10_gap_without_spin_orbit_coupling_eV": 5.03, "spin_orbit_coupling_included": true, "bare_ionisation_energy_eV": 7.04, "bare_electron_affinity_eV": 0.76}, "film": {"formula": "ZnS", "space_group": "F-43m", "lattice_lengths_A": [5.37, 5.37, 5.37], "face": "(110)", "cells_in_the_ending": 1, "outer_planes_before_relaxing": "ZnS, ZnS at 1.9 Å", "on_the_relaxed_bare_face": "each element's outermost atom lies at a depth of 0.0 Å for S and 0.5 Å for Zn", "note": "The lattice lengths are the unstrained crystal's, and the bare levels the strained film's.", "hse06_gap_eV": 3.4, "r2scan_rvv10_gap_without_spin_orbit_coupling_eV": 2.7, "spin_orbit_coupling_included": true, "bare_ionisation_energy_eV": 6.75, "bare_electron_affinity_eV": 3.34}, "fit": "2 cells of ZnS(110) on 1 of GdScO₃(100), with [001] along [001], in 43.1 Å² and 110 atoms; the film is strained by +4.1% and +1.5% in the plane and −1.6% along its normal", "values": {"valence_offset_eV": 1.61, "conduction_offset_eV": -1.26, "work_of_separation_J_per_m2": 1.28, "shortest_distance_across_A": 1.97, "interface_dipole_eV": 1.32, "alignment": "straddling (type I), with the lower conduction edge in ZnS and the higher valence edge in ZnS"}, "standard_errors": {}, "definitions": {"valence_offset_eV": "The film's valence edge less the substrate's.", "conduction_offset_eV": "The film's conduction edge less the substrate's.", "work_of_separation_J_per_m2": "The energy to part the interface into two relaxed slabs, with the film still strained.", "shortest_distance_across_A": "The shortest distance between an atom of the substrate and one of the film.", "interface_dipole_eV": "How far joining raises the film's levels against the substrate's, from where a common vacuum level puts them."}, "search": ["the learned potential PET-MAD, with D3's dispersion, relaxed 32 placings, and has a work of separation of 1.31 J/m² for this one", "GdScO₃ ends, before relaxing and in one cell of its face, in O₂, GdO at 0.8 Å, Sc₂O at 1.2 Å, Gd at 1.5 Å", "ZnS ends, before relaxing and in one cell of its face, in ZnS, ZnS at 1.9 Å", "the potential has no spin, and was given Y in place of Gd"], "other_endings": [], "bonding": "shortest distance across 1.97 Å (Zn–O, the film's atom first); contacts within 1.17 times their covalent radii and 0.7 Å of both atoms' shortest: Zn–O 4.6 per nm² at 1.97 Å, S–Gd 4.6 per nm² at 2.75–3.27 Å", "structure": {"cell_A": [[5.451, 0.0, 0.0], [0.0, 7.91, 0.0], [0.0, 0.0, 51.2]], "symbols": "O O Gd O Sc Sc O Gd O O O O Gd O Sc Sc O Gd O O O O Gd O Sc Sc O Gd O O O O Gd O Sc Sc O Gd O O O O Gd O Sc Sc O Gd O O O O Gd O Sc Sc O Gd O O O O Gd O Sc Sc O Gd O O Zn S Zn S Zn S Zn S Zn S Zn S Zn S Zn S Zn S Zn S Zn S Zn S Zn S Zn S Zn S Zn S Zn S Zn S Zn S Zn S", "substrate_atoms": 70, "positions_from_the_learned_potential_A": [[3.46, 3.82, 6.88], [3.46, 0.14, 6.88], [2.82, 5.93, 7.56], [0.58, 1.98, 7.32], [5.28, 0.12, 7.73], [5.28, 3.84, 7.73], [4.93, 5.93, 7.89], [2.66, 1.98, 7.87], [1.58, 4.5, 8.82], [1.58, 7.36, 8.82], [4.43, 3.44, 9.47], [4.43, 0.51, 9.47], [0.15, 5.93, 10.15], [2.0, 1.98, 10.15], [2.69, 0.02, 10.5], [2.69, 3.94, 10.5], [3.4, 5.93, 10.74], [5.34, 1.98, 10.89], [1.07, 4.5, 11.65], [1.07, 7.37, 11.65], [3.77, 3.44, 12.24], [3.77, 0.51, 12.24], [2.63, 5.93, 13.0], [0.68, 1.98, 13.06], [0.0, 0.0, 13.36], [0.0, 3.95, 13.36], [4.77, 5.93, 13.65], [2.83, 1.98, 13.71], [1.68, 4.47, 14.47], [1.68, 7.4, 14.47], [4.41, 3.44, 15.11], [4.41, 0.51, 15.11], [0.1, 5.93, 15.87], [2.05, 1.98, 15.93], [2.73, 0.0, 16.23], [2.73, 3.95, 16.23], [3.41, 5.93, 16.52], [5.35, 1.98, 16.58], [1.04, 4.47, 17.34], [1.04, 7.4, 17.34], [3.77, 3.44, 17.98], [3.77, 0.51, 17.98], [2.63, 5.93, 18.74], [0.68, 1.98, 18.8], [0.0, 0.0, 19.1], [0.0, 3.95, 19.1], [4.77, 5.93, 19.4], [2.83, 1.98, 19.45], [1.68, 4.47, 20.21], [1.68, 7.4, 20.21], [4.4, 3.42, 20.82], [4.4, 0.53, 20.82], [0.09, 5.93, 21.61], [2.05, 1.98, 21.66], [2.75, 7.9, 21.93], [2.75, 3.97, 21.93], [3.4, 5.93, 22.26], [5.34, 1.98, 22.28], [1.04, 4.43, 23.0], [1.03, 7.44, 22.99], [3.82, 3.44, 23.67], [3.82, 0.52, 23.66], [2.75, 5.92, 24.52], [0.56, 1.98, 24.45], [0.09, 7.83, 24.72], [0.09, 4.03, 24.72], [4.89, 5.93, 24.76], [2.66, 1.98, 24.91], [1.89, 4.15, 25.67], [1.89, 7.71, 25.67], [0.17, 5.92, 43.8], [1.16, 7.9, 44.32], [2.51, 3.94, 42.44], [3.82, 5.92, 42.36], [5.25, 5.91, 40.48], [1.12, 3.94, 40.52], [2.51, 7.88, 38.64], [3.83, 5.91, 38.64], [5.24, 5.91, 36.77], [1.1, 7.88, 36.77], [2.51, 3.93, 34.9], [3.83, 5.91, 34.9], [5.24, 5.91, 33.03], [1.1, 3.93, 33.03], [2.51, 3.93, 31.16], [3.81, 5.91, 31.2], [5.25, 5.92, 29.35], [1.09, 3.92, 29.3], [2.55, 4.06, 27.53], [3.89, 5.92, 27.54], [0.17, 1.97, 43.8], [1.16, 3.95, 44.32], [2.51, 7.9, 42.44], [3.82, 1.96, 42.36], [5.25, 1.96, 40.48], [1.12, 7.89, 40.52], [2.51, 3.93, 38.64], [3.83, 1.95, 38.64], [5.24, 1.95, 36.77], [1.1, 3.93, 36.77], [2.51, 7.88, 34.9], [3.83, 1.95, 34.9], [5.24, 1.95, 33.03], [1.1, 7.88, 33.03], [2.51, 7.9, 31.16], [3.83, 1.96, 31.14], [5.23, 1.96, 29.27], [1.09, 0.0, 29.3], [2.55, 7.79, 27.52], [3.87, 1.97, 27.33]], "relaxed_positions_A": [[3.46, 3.82, 6.88], [3.46, 0.14, 6.88], [2.82, 5.93, 7.56], [0.58, 1.98, 7.32], [5.28, 0.12, 7.73], [5.28, 3.84, 7.73], [4.93, 5.93, 7.89], [2.66, 1.98, 7.87], [1.58, 4.5, 8.82], [1.58, 7.36, 8.82], [4.43, 3.44, 9.47], [4.43, 0.51, 9.47], [0.15, 5.93, 10.15], [2.0, 1.98, 10.15], [2.69, 0.02, 10.5], [2.69, 3.94, 10.5], [3.4, 5.93, 10.74], [5.34, 1.98, 10.89], [1.07, 4.5, 11.65], [1.07, 7.37, 11.65], [3.77, 3.44, 12.24], [3.77, 0.51, 12.24], [2.63, 5.93, 13.0], [0.68, 1.98, 13.06], [0.0, 0.0, 13.36], [0.0, 3.95, 13.36], [4.77, 5.93, 13.65], [2.83, 1.98, 13.71], [1.68, 4.47, 14.47], [1.68, 7.4, 14.47], [4.41, 3.44, 15.11], [4.41, 0.51, 15.11], [0.1, 5.93, 15.87], [2.05, 1.98, 15.93], [2.73, 0.0, 16.23], [2.73, 3.95, 16.23], [3.41, 5.93, 16.52], [5.35, 1.98, 16.58], [1.04, 4.47, 17.34], [1.04, 7.4, 17.34], [3.77, 3.44, 17.98], [3.77, 0.51, 17.98], [2.63, 5.93, 18.74], [0.68, 1.98, 18.8], [0.0, 0.0, 19.1], [0.0, 3.95, 19.1], [4.77, 5.93, 19.4], [2.83, 1.98, 19.45], [1.68, 4.47, 20.21], [1.68, 7.4, 20.21], [4.41, 3.44, 20.82], [4.41, 0.51, 20.82], [0.09, 5.93, 21.64], [2.08, 1.98, 21.72], [2.75, 7.9, 21.94], [2.75, 3.96, 21.94], [3.36, 5.93, 22.23], [5.34, 1.98, 22.31], [1.06, 4.4, 23.05], [1.06, 7.46, 23.05], [3.83, 3.46, 23.67], [3.83, 0.49, 23.67], [2.72, 5.93, 24.5], [0.51, 1.98, 24.53], [0.08, 7.83, 24.77], [0.08, 4.03, 24.77], [4.9, 5.93, 24.72], [2.65, 1.98, 24.94], [1.88, 4.14, 25.72], [1.88, 7.72, 25.72], [0.18, 5.94, 43.84], [1.17, 7.91, 44.36], [2.52, 3.95, 42.48], [3.83, 5.93, 42.41], [5.26, 5.93, 40.52], [1.13, 3.95, 40.56], [2.52, 7.9, 38.68], [3.84, 5.92, 38.68], [5.24, 5.92, 36.81], [1.11, 7.9, 36.81], [2.52, 3.94, 34.94], [3.84, 5.92, 34.94], [5.24, 5.92, 33.07], [1.11, 3.94, 33.07], [2.52, 3.93, 31.2], [3.82, 5.92, 31.23], [5.26, 5.92, 29.39], [1.1, 3.93, 29.33], [2.57, 4.06, 27.56], [3.92, 5.92, 27.55], [0.18, 1.98, 43.84], [1.17, 3.96, 44.36], [2.52, 7.91, 42.48], [3.83, 1.97, 42.41], [5.26, 1.97, 40.52], [1.13, 7.9, 40.56], [2.52, 3.94, 38.68], [3.84, 1.96, 38.68], [5.24, 1.96, 36.81], [1.11, 3.94, 36.81], [2.52, 7.9, 34.94], [3.84, 1.96, 34.94], [5.24, 1.96, 33.07], [1.11, 7.9, 33.07], [2.52, 7.9, 31.2], [3.84, 1.96, 31.19], [5.25, 1.97, 29.32], [1.1, -0.0, 29.33], [2.57, 7.79, 27.56], [3.87, 1.97, 27.39]], "largest_force_eV_per_A": 0.022}, "run_times": ["structure search with the learned potential PET-MAD and D3 (110 atoms): 187 s on 16 vCPUs (AMD EPYC).", "r²SCAN+rVV10 potentials and edges of a bulk crystal in our DFT code (20 atoms): 10 s on 16 vCPUs (AMD EPYC).", "HSE06 band edges of a bulk crystal in our DFT code (20 atoms): 62 s on 60 vCPUs (AMD EPYC).", "r²SCAN+rVV10 potentials and edges of a bulk crystal in our DFT code (2 atoms): 4 s on 16 vCPUs (AMD EPYC).", "HSE06 band edges of a bulk crystal in our DFT code (2 atoms): 9 s on 16 vCPUs (Intel Xeon).", "r²SCAN+rVV10 relaxation of a slab in our DFT code, 2 runs (70 to 110 atoms): 281 to 563 s each on 16 vCPUs (AMD EPYC).", "r²SCAN+rVV10 single point of a slab in our DFT code, 2 runs (70 to 110 atoms): 71 to 237 s each on 16 vCPUs (AMD EPYC).", "r²SCAN+rVV10 relaxation of a slab in our DFT code (40 atoms): 22 s on 16 vCPUs (AMD EPYC).", "r²SCAN+rVV10 single point of a slab in our DFT code (40 atoms): 18 s on 16 vCPUs (AMD EPYC)."]}